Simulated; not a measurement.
{"formula": "Cs2IrTe3O12", "space_group": "C2/m", "property": "magnetic ordering temperature, exchange couplings and magnons", "method": {"name": "r²SCAN fit to collinear orders' energies, with a classical Monte Carlo", "program": "The DFT code and UppASD 6.0.2", "known_error": "On insulators in our tests, it came within a quarter of the measured ordering temperature for 8 of 17, and was mostly too high."}, "notes": ["These values belong to the calculated collinear order, which may well not be the real one, and another order would have others.", "The couplings are from the energies of collinear orders, with the relaxed crystal held. 13 runs were made, in cells of up to 72 atoms. The k-meshes have 16 to 36 points.", "The model leaves out anisotropy, which can hold a collinear order against a small gain.", "The Curie–Weiss temperature is much rougher than an ordering temperature, and can have the wrong sign where couplings compete.", "A coupling's neighbours are the number of such pairs that an atom of its first site has, on average.", "With the same couplings, quantum spins S would have mean-field and Curie–Weiss temperatures (S + 1)/S times as large as these classical ones.", "The values leave out spin–orbit coupling.", "The remaining notes are on the crystal's structure and ground state.", "The ground state's two gaps alone don't show whether spin–orbit coupling has inverted the bands.", "The magnetic orders were compared without spin–orbit coupling, which is strong on Ir, and can change which is lowest.", "r²SCAN can choose the wrong magnetic order, or give one to a crystal that really has none."], "caution": "Some of these results are doubtful; see the notes after them.", "structure": {"cell": {"a": 12.272, "b": 7.302, "c": 7.139, "beta": 124.12}, "sites": [["Cs", "4i", 0.3782, 0, 0.6303], ["Ir", "2a", 0, 0, 0], ["Te", "2c", 0, 0, 0.5], ["Te", "4e", 0.25, 0.25, 0], ["O", "4i", 0.075, 0, 0.3253], ["O", "4i", 0.3154, 0, 0.079], ["O", "8j", 0.1195, 0.2108, 0.0588], ["O", "8j", 0.1271, 0.1921, 0.6789]], "relaxed_in": "r²SCAN", "starting_structure": "a guess, made by putting other elements into another crystal's structure, and relaxing or resizing it with learned potentials"}, "values": {"curie_temperature_K": null, "mean_field_temperature_K": null, "curie_weiss_temperature_K": -25, "model_keeps_the_order": false, "magnon_bandwidth_meV": null, "mean_spins_with_what_they_induce_μB": {"Ir": 1.0}, "chief_couplings": [{"pair": "Ir–Ir", "distance_Å": 7.14, "neighbours": 2, "J_meV": -4.52}, {"pair": "Ir–Ir", "distance_Å": 7.14, "neighbours": 4, "J_meV": 0.49}, {"pair": "Ir–Ir", "distance_Å": 7.27, "neighbours": 4, "J_meV": 0.21}, {"pair": "Ir–Ir", "distance_Å": 7.3, "neighbours": 2, "J_meV": -0.15}]}, "ground_state": {"method": "r²SCAN", "program": "dft", "energy_above_hull_meV_per_atom": 0, "magnetic_order": "ferromagnetic"}, "notes_on_the_results": {"notes": ["They are fitted to E = −Σ J e·e over pairs of unit vectors, so a positive J favours parallel spins. There are 4 couplings, out to 7.3 Å, which take in those of longer bonds. The fit misses the energies by 0.09 meV per spin, where those energies span 11 meV per spin. One of the orders lies 8.2 meV per spin below the calculated order.", "All of one atom's couplings add up to: Ir −6.51 meV.", "Cooled in UppASD, the model ends in a spiral or canted state, 8.2 meV per spin below this order. In that state the Ir–Ir pairs at 7.14 Å that are parallel in this order have a mean cosine of +0.31, and the Ir–Ir pairs at 7.27 Å that are parallel in this order have a mean cosine of −0.97.", "In a classical Monte Carlo (UppASD) the cooled state orders at 12 K, against 38 K in mean field. Since that state isn't the collinear order that was calculated, neither of its temperatures is given as a value. In one direction its order has next to no stiffness, since its layers or chains are hardly coupled or since couplings cancel, and a lone layer or chain of such spins never quite orders. So the Monte Carlo's figure is only an estimate: the temperature at which the order spreads across the finite sample that was simulated, or across one of its layers. Whether and where the real crystal orders would depend on its anisotropy and on quantum fluctuations, which are left out.", "The remaining notes are on the crystal's structure and ground state.", "The crystal's relaxation began in space group R-3m with 18 atoms in the primitive cell, and didn't keep that symmetry.", "Without a U, the gap in r²SCAN of a compound with moments on an open d shell can be several times too narrow."]}, "run_times": {"this_property": ["r²SCAN single point, 13 runs (spin-polarised): from 7 s (36 atoms, 36 k-points) to 39 s (72 atoms, 18 k-points) on 16 vCPUs, summing to 6.0 min.", "UppASD, classical Heisenberg Monte Carlo temperature scan with the model's ground state (2 spins and 12 couplings per cell, supercells of some thousands of spins): 46 s on 16 vCPUs (Intel Xeon).", "Together these used 1.8 vCPU-hours."]}}